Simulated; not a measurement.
{"property": "nucleation of a metal on a surface: a small cluster, flat against heaped", "metal": "Ti", "atoms": 4, "substrate": "bare MgO(100)", "series": ["Ti clusters on bare MgO(100), by the number of atoms", "Clusters of 4 atoms on bare MgO(100), by the metal", "Clusters of 4 Ti atoms, by the substrate"], "slab": "The slab was cut from the bulk crystal, with 3 planes, of which the lowest is held. Its back is bare and relaxed. Its cell has 96 atoms.", "method": "Plane-wave PAW DFT, with a dipole correction, a 2×2 k-mesh shifted off Γ and 0.03 eV of Gaussian smearing, from which the energies are extrapolated to none. r²SCAN+rVV10 (cutoff 570 eV) chose the structures. PBEsol (510 eV) and rev-vdW-DF2 (510 eV) relaxed those again wherever they give a value, with no wider search. All are on r²SCAN+rVV10's lattice. HSE06+D3(BJ) (510 eV) gives single points on r²SCAN+rVV10's structures. In the DFT code each final energy had a search for lower electronic states with collinear spins, which doesn't try every magnetic order. There is no spin–orbit, zero-point or thermal term, and no vibrations were calculated. The free atom is in each method's lowest state, which needn't be the real atom's.", "search": "The learned potentials PET-MAD-S v1.6.0 and PET-OMat-S v1.0.0 (with D3) and a third one relaxed 450 random, grown and altered starts, and any that split or came within 4.3 Å of its periodic image was dropped. r²SCAN+rVV10 at 450 eV on a 1×1 k-mesh shifted off Γ began to relax 17 of their low structures, and went on with 6, of which 2 had the full settings. A potential also chose some of the relaxations' steps, but every structure here ends on DFT's own forces (at most 0.06 eV/Å, or 0.08 in the other relaxed methods).", "definitions": "A cluster is heaped if an atom sits on top of others, or stands over 1.2 Å above one and clearly further from the slab, so an upright one counts. Any other is called flat, and can be tilted, puckered or even three-dimensional. Either may be a saddle. One under which a bond of the slab has parted counts apart, as reacted. Reactions, alloying and defects weren't searched for. But for their difference, the energies are of the lower of flat and heaped, and a positive binding is a gain.", "known_errors": "This method missed our own marks against measurements. In r²SCAN+rVV10, dimers' binding on metals had a median error of 47% (0.09 eV; always guessing the measured median gives 34%), too strong in 6 of 14, with the right sign in 10 of 11 changes over 0.1 eV. Lone atoms' binding, nearly all on metals, had a median error of 26% (0.53 eV; always guessing the measured median gives 15%), too strong in 21 of 26, with the right sign in 48 of 62 changes over 0.1 eV. Whether the flat cluster of six is the lower gave the observed wetting in 50 of 59 pairs, and wrongly said 'wets' in 9 and 'does not wet' in 0, while guessing that metals alone are wetted gets 50. No nitride, silica or passivated face was among these. A search of twice the effort from another seed, on 25 random pairs of this sort, ended over 0.1 eV lower for 8 of 129 structures and as much higher for 1 (by at most 1.2 eV, or 11% of that one's binding against free atoms). It found 6 forms that the first hadn't, and missed 3. With a denser mesh (and a metal one layer thicker) or a wider sheet, the binding per atom of 12 clusters of four against free atoms moved by at most 0.09 eV (2%). Heaped less flat moved by at most 0.11 eV (10% of its mean size), but for one case whose new search missed the lowest heap, by 2.0 eV.", "energies_eV": {"heaped less flat, for the whole cluster (positive if flat is lower)": {"r²SCAN+rVV10": 0.75, "PBEsol": 1.32, "rev-vdW-DF2": 1.03, "HSE06+D3(BJ)": 1.12}, "binding per atom, against lone adatoms": {"r²SCAN+rVV10": 1.3, "PBEsol": 1.79, "rev-vdW-DF2": 1.56, "HSE06+D3(BJ)": 0.97}, "binding of the last atom, against a lone adatom": {"r²SCAN+rVV10": 2.34, "PBEsol": 3.03, "rev-vdW-DF2": 2.68}, "energy per atom over the bulk metal": {"r²SCAN+rVV10": 2.05, "PBEsol": 2.11, "rev-vdW-DF2": 2.05}, "binding per atom, against free atoms": {"r²SCAN+rVV10": 2.83, "PBEsol": 3.72, "rev-vdW-DF2": 3.33, "HSE06+D3(BJ)": 2.74}, "binding against two clusters, of 2 and 2 atoms": {"r²SCAN+rVV10": 2.69, "PBEsol": 3.0, "rev-vdW-DF2": 2.69, "HSE06+D3(BJ)": 2.68}}, "agreement_on_the_sign": {"heaped less flat, for the whole cluster (positive if flat is lower)": "all 4 methods agree", "binding per atom, against lone adatoms": "all 4 methods agree"}, "structures_in_r²SCAN+rVV10": {"surface_cell_ang": [[11.87, 0.0], [0.0, 11.87]], "flat": {"shape": "planar", "raised_atoms": 0, "distances_between_neighbours_ang": [2.47, 2.47, 2.48, 2.48, 2.89], "each_atom's_nearest_in_the_slab_ang": ["O 1.97", "O 2.13", "O 1.97", "O 2.13"], "heights_over_the_clean_slab's_highest_atom_but_H_ang": [2.02, 2.15, 2.02, 2.15], "largest_move_of_a_slab_atom_but_H_ang": 0.18, "bader_charge_e": 0.07, "atoms'_Hirshfeld_moments_muB": [0.9, -1.1, -0.9, 1.1], "moment_of_the_cell_muB": 0.0, "highest_filled_and_lowest_empty_level_on_the_mesh_from_the_vacuum_eV": [-3.35, -2.46], "binding_within_the_cluster_lifted_off_and_frozen_eV": 5.92, "binding_of_that_frozen_cluster_to_the_slab_eV": 5.4, "distance_to_its_periodic_image_ang": 9.4, "atoms_from_its_middle_ang": ["Ti -1.43 1.41 -0.07", "Ti -1.01 -1.03 0.07", "Ti 1.43 -1.41 -0.07", "Ti 1.01 1.03 0.07"], "nearest_slab_atoms_ang": ["O -1.57 1.56 -2.02", "O 1.57 -1.56 -2.02", "O -1.48 -1.49 -1.96", "O 1.49 1.49 -1.96", "Mg 0.00 0.00 -2.20", "Mg -3.10 -0.02 -2.01", "Mg 3.10 0.02 -2.01", "Mg -0.01 -3.10 -2.02", "Mg 0.01 3.10 -2.02", "Mg -3.04 3.04 -2.15", "Mg 3.04 -3.04 -2.15"]}, "heaped": {"shape": "three-dimensional", "raised_atoms": 2, "distances_between_neighbours_ang": [2.47, 2.47, 2.48, 2.49, 2.57, 2.85], "each_atom's_nearest_in_the_slab_ang": ["O 2.00", "O 2.00", "Mg 3.62", "Mg 3.65"], "heights_over_the_clean_slab's_highest_atom_but_H_ang": [2.15, 2.16, 3.71, 3.73], "largest_move_of_a_slab_atom_but_H_ang": 0.22, "bader_charge_e": 0.04, "atoms'_Hirshfeld_moments_muB": [1.5, 1.5, 2.2, 2.2], "moment_of_the_cell_muB": 8.0, "highest_filled_and_lowest_empty_level_on_the_mesh_from_the_vacuum_eV": [-3.31, -2.62], "binding_within_the_cluster_lifted_off_and_frozen_eV": 6.88, "binding_of_that_frozen_cluster_to_the_slab_eV": 3.68, "distance_to_its_periodic_image_ang": 9.0, "atoms_from_its_middle_ang": ["Ti 0.00 1.28 -0.79", "Ti -0.02 -1.29 -0.78", "Ti 1.43 -0.02 0.77", "Ti -1.42 0.03 0.80"], "nearest_slab_atoms_ang": ["O -0.01 1.55 -2.76", "O -0.02 -1.57 -2.76", "Mg 1.65 -0.01 -2.84", "Mg -1.67 -0.01 -2.84", "Mg 1.53 3.03 -2.98", "Mg -1.55 3.02 -2.98", "Mg 1.53 -3.04 -2.98", "Mg -1.55 -3.04 -2.98"]}}, "states_in_HSE06+D3(BJ)": {"flat": {"moment_of_the_cell_muB": 0.0, "highest_filled_and_lowest_empty_level_on_the_mesh_from_the_vacuum_eV": [-3.56, -2.36]}, "heaped": {"moment_of_the_cell_muB": 8.0, "highest_filled_and_lowest_empty_level_on_the_mesh_from_the_vacuum_eV": [-3.44, -2.27]}, "clean slab": {"band_edges_from_the_vacuum_on_a_2x2_mesh_through_Gamma_eV": [-6.11, -1.22]}, "D3's_part_of_heaped_less_flat_which_can_jump_with_coordination_eV": 0.53}, "lone_adatom": {"binding_against_the_free_atom_eV": {"r²SCAN+rVV10": 1.53, "PBEsol": 1.93, "rev-vdW-DF2": 1.78, "HSE06+D3(BJ)": 1.77}, "in_r²SCAN+rVV10": {"each_atom's_nearest_in_the_slab_ang": ["O 1.94"], "heights_over_the_clean_slab's_highest_atom_but_H_ang": [2.18], "largest_move_of_a_slab_atom_but_H_ang": 0.24, "bader_charge_e": 0.05, "atoms'_Hirshfeld_moments_muB": [1.9], "moment_of_the_cell_muB": 2.0, "highest_filled_and_lowest_empty_level_on_the_mesh_from_the_vacuum_eV": [-3.33, -1.78]}}, "free_atom's_unpaired_electrons": {"r²SCAN+rVV10": 4.0, "PBEsol": 4.0, "rev-vdW-DF2": 3.5, "HSE06+D3(BJ)": 2.0}, "bulk_metal_cohesive_energy_eV": {"r²SCAN+rVV10": 4.88, "PBEsol": 5.82, "rev-vdW-DF2": 5.38}, "clean_slab_in_r²SCAN+rVV10": {"band_edges_from_the_vacuum_on_a_2x2_mesh_through_Gamma_eV": [-5.46, -1.36]}, "other_runs": "Those of the lone adatom, the clean slab and the other references are in this pair's record of two atoms, and each smaller cluster's in its own.", "run_times": ["relaxations with a learned potential, and not DFT, 5 runs (100 atoms): 1 to 21 s each on one shared H100.", "search for a cluster's structures on the learned potential PET-MAD-S v1.6.0 (100 atoms): 349 s on 8 vCPUs (Intel Xeon).", "search for a cluster's structures on the learned potential PET-OMat-S v1.0.0 (100 atoms): 307 s on 8 vCPUs (Intel Xeon).", "r²SCAN+rVV10 points of a first look at a cluster, in the DFT code, 9 runs (100 atoms): 170 to 1,877 s each on 8 vCPUs (AMD EPYC, AMD EPYC 9755, Intel Xeon).", "r²SCAN+rVV10 points of a first look at a cluster (first steps chosen on PET-OMat-S v1.0.0, corrected to them), in the DFT code, 6 runs (100 atoms): 207 to 811 s each on 8 vCPUs (AMD EPYC, AMD EPYC 9755, Intel Xeon).", "r²SCAN+rVV10 points of a first look at a cluster (first steps chosen on PET-MAD-S v1.6.0, corrected to them), in the DFT code, 2 runs (100 atoms): 679 to 750 s each on 8 vCPUs (AMD EPYC, Intel Xeon).", "r²SCAN+rVV10 points that relax a cluster (first steps chosen on PET-OMat-S v1.0.0, corrected to them), in the DFT code, 4 runs (100 atoms): 82 to 898 s each on 8 vCPUs (AMD EPYC, Intel Xeon).", "r²SCAN+rVV10 points that relax a cluster, in the DFT code, 2 runs (100 atoms): 422 to 744 s each on 8 vCPUs (AMD EPYC, Intel Xeon).", "r²SCAN+rVV10 points that relax a cluster, with the search for lower states (first steps chosen on PET-OMat-S v1.0.0, corrected to them), in the DFT code, 2 runs (100 atoms): 4,044 to 4,855 s each on 16 vCPUs (AMD EPYC, AMD EPYC 9755).", "PBEsol points that relax a cluster, with the search for lower states (first steps chosen on PET-OMat-S v1.0.0, corrected to them), in the DFT code, 2 runs (100 atoms): 473 to 804 s each on 16 vCPUs (AMD EPYC, Intel Xeon).", "rev-vdW-DF2 points that relax a cluster, with the search for lower states (first steps chosen on PET-OMat-S v1.0.0, corrected to them), in the DFT code, 2 runs (100 atoms): 535 to 608 s each on 16 vCPUs (AMD EPYC, Intel Xeon).", "HSE06+D3(BJ) single point of a cluster on its slab, with the search for lower states, in the DFT code, 2 runs (100 atoms): 6,360 to 10,804 s each on 32 vCPUs (AMD EPYC 9755).", "r²SCAN+rVV10 single points of a cluster lifted off its slab, with the search for lower states, in the DFT code, 2 runs (4 atoms): 912 to 1,087 s each on 8 vCPUs (AMD EPYC 9755)."]}